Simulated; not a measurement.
{"property": "energy of slip along a plane", "host": "InP", "host_structure": "zinc-blende", "slip": "slip by 1/6[1 1 -2] on (1 1 1), in the glide set, beside an intrinsic fault, as in twinning", "series": ["The slip by 1/6[1 1 -2] on (1 1 1), in the glide set, beside an intrinsic fault, as in twinning in zinc-blende crystals", "Slip in zinc-blende InP"], "definition": "It's the generalised stacking-fault energy: the excess over the perfect crystal, for each unit of area, as the crystal above a plane slips on that below. Its highest value is the unstable fault energy, and isn't a dislocation's Peierls barrier. On the straight path the atoms and the cell relax only along the normal. No atom relaxes along the vector, and the plane keeps its smallest cell, so a lower route may exist.", "method": "r²SCAN, with plane waves and PAW, in a leaning periodic cell of 12 atoms with no vacuum, and one slip plane in its 20 Å. The learned potential PET-MAD mapped 99 shifts, up to 0.8 Å to either side of the straight path. It found no route over 4% lower, and r²SCAN's top fell by under 2% when it was shaken and freed sideways. The plane waves faded out smoothly about a cutoff of 360 eV, with Gaussian smearing of 0.05 eV, and energies are taken to zero width. It was relaxed on 7×7×1 (generalised) k-points, and its energy is on 11×11×1 (generalised). The DFT code's search for lower electronic states ran on each final structure, and included magnetic ones. HSE06, PBEsol and LDA repeated the highest points and the end as single points on r²SCAN's structures, at 300, 300 and 300 eV. The structures were scaled by 0.995 for PBEsol and 0.987 for LDA, which brings the pure host to that functional's own volume. HSE06 took the coarser mesh, and its energies add r²SCAN's change from that to the finer one. There is no spin–orbit coupling, and no vibration or temperature. Neighbours are listed out to 3.12 Å, or to 1.22 times the nearest one's distance if that is more.", "known_errors": "The energy of slip hasn't been checked against measurements. Cells half as long again moved six curves' tops by 0.3% on average. A search on a wider grid, with about four times the points, found no lower unbroken path for any of 20 curves drawn at random.", "geometry_r2SCAN": {"vector_in_the_printed_cells_ang": [2.088, 1.206, 0.0], "its_length_ang": 2.412, "gap_between_the_atomic_planes_ang": 0.853}, "straight_path": {"highest_energy_mJ_per_m2": {"r2SCAN": 1114, "HSE06": 1119, "PBEsol": 1113, "LDA": 1176}, "its_share_of_the_vector": 0.5, "steepest_slope_r2SCAN_GPa": 14.91, "curve_r2SCAN": {"share_of_the_vector": [0.0, 0.1, 0.2, 0.3, 0.4, 0.5, 0.6, 0.7, 0.8, 0.9, 1.0], "energy_mJ_per_m2": [201, 548, 858, 1051, 1114, 1048, 852, 543, 198], "restoring_stress_GPa": [0.0, 12.91, 14.53, 10.65, 5.32, -0.06, -5.43, -10.71, -14.5, -12.8, 0.0], "expansion_along_the_normal_ang": [0.01, 0.06, 0.14, 0.22, 0.27, 0.28, 0.26, 0.21, 0.13, 0.06, 0.01], "gap_on_the_mesh_eV": [1.7, 1.43, 1.03, 0.77, 0.64, 0.6, 0.66, 0.81, 1.08, 1.47, 1.73], "shortest_distance_across_the_plane_ang": ["P–In 2.56", "P–In 2.47", "P–In 2.43", "P–In 2.41", "P–In 2.40", "P–In 2.40", "P–In 2.40", "P–In 2.41", "P–In 2.43", "P–In 2.47", "P–In 2.56"]}, "at_the_highest_point_r2SCAN": {"on_the_coarser_mesh_mJ_per_m2": 1113, "nearest_inequivalent_atoms": [{"element": "P", "height_ang": -3.97, "neighbours_ang": "4 In at 2.558", "bader_charge_e": -0.97}, {"element": "In", "height_ang": -3.12, "neighbours_ang": "1 P at 2.521, 3 P at 2.559", "bader_charge_e": 1.01}, {"element": "P", "height_ang": -0.59, "neighbours_ang": "2 In at 2.403, 1 In at 2.521", "bader_charge_e": -0.98}, {"element": "In", "height_ang": 0.59, "neighbours_ang": "2 P at 2.403, 1 P at 2.531", "bader_charge_e": 0.94}, {"element": "P", "height_ang": 3.13, "neighbours_ang": "1 In at 2.531, 3 In at 2.560", "bader_charge_e": -0.97}, {"element": "In", "height_ang": 3.98, "neighbours_ang": "1 P at 2.549, 3 P at 2.560", "bader_charge_e": 0.98}], "cell_ang": [[4.177, 0.0, 0.0], [2.088, 3.617, 0.0], [-1.044, 1.809, 20.744]], "atoms_ang": ["In 2.088 1.206 0.332", "P 2.088 1.206 2.879", "In 4.177 2.411 3.745", "P 4.177 2.411 6.301", "In 2.088 1.206 7.158", "P 2.088 1.206 9.679", "In 1.044 3.014 10.868", "P 1.044 3.014 13.399", "In 3.133 4.220 14.257", "P 3.133 4.220 16.806", "In 3.133 1.809 17.667", "P 3.133 1.809 20.215"]}}, "perfect_crystal_r2SCAN": {"space_group": "F-43m (216)", "unstrained_cell_to_which_the_indices_refer": {"a_ang": 5.907, "b_ang": 5.907, "c_ang": 5.907, "alpha": 90.0, "beta": 90.0, "gamma": 90.0}, "bulk_modulus_at_fixed_shape_and_sites_GPa": 68, "unstrained_gap_eV": 1.03, "atoms": [{"element": "In", "neighbours_ang": "4 P at 2.558", "bader_charge_e": 0.98}, {"element": "P", "neighbours_ang": "4 In at 2.558", "bader_charge_e": -0.98}]}, "run_times": ["r²SCAN relaxation of the perfect crystal, in the DFT code (2 atoms): 7 s on 8 vCPUs (AMD EPYC).", "a search of paths of slip on the learned potential PET-MAD (8 atoms): 16 s on 16 vCPUs (Intel Xeon).", "r²SCAN single points of the perfect crystal, in the DFT code (12 atoms): 15 s on 8 vCPUs (AMD EPYC).", "r²SCAN relaxations and single points along a slip, in the DFT code, 2 runs (12 atoms): 100 to 411 s each on 16 vCPUs (Intel Xeon).", "HSE06 single points on r²SCAN's structures, in the DFT code (12 atoms): 89 s on 16 vCPUs (Intel Xeon 6975P-C).", "PBEsol search for the perfect crystal's volume, in the DFT code (2 atoms): 4 s on 8 vCPUs (AMD EPYC).", "PBEsol single points on r²SCAN's structures, in the DFT code (12 atoms): 25 s on 16 vCPUs (Intel Xeon 6975P-C).", "LDA search for the perfect crystal's volume, in the DFT code (2 atoms): 4 s on 8 vCPUs (AMD EPYC).", "LDA single points on r²SCAN's structures, in the DFT code (12 atoms): 34 s on 16 vCPUs (Intel Xeon Platinum 8375C)."]}